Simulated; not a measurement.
{"material": "I4/mcm Ta₂Ni(211) on Fm-3m Mg₂Si(110)", "family": "metals on semiconductors and insulators", "design": {"substrate": "Mg2Si", "film": "Ta2Ni", "fit": 1}, "method": "One abrupt interface between two stoichiometric slabs in vacuum, at 0 K, with the film strained to the substrate. Indices are on the axes of each space group's standard setting. Each crystal was relaxed beforehand in r²SCAN+rVV10 in VASP. The learned potential PET-MAD ranked its faces and endings, and with D3 chose the arrangement, and but for magnetic metals and some other magnets set the film's thinning and inner displacements and each slab's far face, which DFT holds as they are. r²SCAN+rVV10 in our DFT code (PAW, 480 eV, dipole correction) relaxed up to 6 Å on each side of the interface, and the same atoms of each slab alone, for up to three pairs of endings. The values are those of the pair with the highest work of separation less the cost of its two cuts, which is the potential's less what the bare slabs gain in DFT. Band edges are those of the unstrained bulk crystals in HSE06, plus any spin–orbit shift from r²SCAN in VASP, lined up by the atoms' potentials in each slab's middle, and followed to the interface along any field there.", "check_against_measurements": {"summary": "The barriers were compared with published measurements on 249 pairs, whatever face was measured and with a pair's two barriers related by its measured gap, and were 0.45 eV off for electrons and 0.53 for holes (root mean square), with the largest misses on wide gaps. Their differences between two substrates under one metal beat predicting none, though for electrons only narrowly without the gaps of over 5 eV, but those between two metals on one substrate didn't: they were 0.44 eV off against 0.38, though 70% of those measured at 0.2 eV or more had the right sign. The works were compared with those of 62 pairs, mostly from liquid drops on ceramics or glass and then raised by 28% (the median by which the solid metals' calculated surface energies exceed their liquids' measured surface tensions), and were 0.76 J/m² too high on average, most of all on nitrides, SiC and diamond, and their differences were worse than predicting none (1.04 against 0.54 J/m²). The dipole is unchecked. Where two metals' barriers were calculated to differ by 0.65 eV or more, the measured difference was typically a third of that, so a ranking of metals is the calculation's, and may not hold in real contacts. The 25 electron barriers that were calculated at 0.6 eV or less, with 1.5 eV or more for holes, were 0.5 eV too low on average. About a fifth of the library was added after this comparison: most of its magnets, ordered alloys and semimetals, every crystal of over 24 atoms, and those with Pr, Nd or a noble gas. Eleven electron barriers with those metals, seven of them Cr's, were then 0.77 eV off, or 0.43 without Cr on BN, which was 2.2 eV too low. Three more were stopped unfinished.", "properties": {"electron barrier": {"bar": "missed, with an error in a change of substrate of 0.63 eV, against a bar of 0.40 and 1.31 for predicting no change", "least_change_taken_as_resolved": "0.65 eV"}, "hole barrier": {"bar": "missed, with an error in a change of substrate of 0.80 eV, against a bar of 0.40 and 1.71 for predicting no change", "least_change_taken_as_resolved": "0.8 eV"}}, "failed": {"a barrier's change between two metals on one substrate": "an error of 0.44 eV, against a bar of 0.40 and 0.38 for predicting no change", "work of separation": "an error in a change of 1.04 J/m², against a bar of 0.45 and 0.54 for predicting no change"}}, "known_limit": "Against measurements of liquid metals on crystals with a gap, this method's works of separation did worse than predicting no change. They are those of ideal, clean faces, and can be many times the measured ones, above all on diamond, SiC and nitrides. Our DFT code often warns that a k-mesh, which is shifted off Γ, lacks the crystal's symmetry. For 107 bulk crystals with that warning, the HSE06 gaps were within 0.1 eV of VASP's. Its effect on the slabs is untested.", "warnings": ["Nothing tests how far the two crystals would react in time, or whether this interface could be grown. Other faces, endings or oxygen contents can give very different values."], "caution": "Some of these results are doubtful; see the notes after them.", "substrate": {"formula": "Mg2Si", "space_group": "Fm-3m", "lattice_lengths_A": [6.322, 6.322, 6.322], "face": "(110)", "cells_in_the_ending": 1, "outer_planes_before_relaxing": "Mg₂Si, Mg₂Si at 2.2 Å", "on_the_relaxed_bare_face": "each element's outermost atom lies at a depth of 0.0 Å for Si and 0.1 Å for Mg", "hse06_gap_eV": 0.54, "r2scan_rvv10_gap_without_spin_orbit_coupling_eV": 0.4, "spin_orbit_coupling_included": false, "bare_ionisation_energy_eV": 4.23, "bare_electron_affinity_eV": 3.69}, "film": {"formula": "Ta2Ni", "space_group": "I4/mcm", "lattice_lengths_A": [6.167, 6.167, 4.831], "face": "(211)", "cells_in_the_ending": 1, "outer_planes_before_relaxing": "Ni, TaNi at 1.3 Å, Ta₂ at 1.8 Å, TaNi at 2.3 Å", "on_the_relaxed_bare_face": "each element's outermost atom lies at a depth of 0.0 Å for Ni and 1.4 Å for Ta", "note": "The lattice lengths are the unstrained crystal's, and the bare levels the strained film's.", "bare_work_function_eV": 4.31}, "fit": "3 cells of Ta₂Ni(211) on 4 of Mg₂Si(110), with [01-1] along [1-1-2], in 113.0 Å² and 210 atoms; the film is strained by −0.1% and −1.6% in the plane and +1.0% along its normal", "values": {"electron_barrier_eV": 0.26, "hole_barrier_eV": 0.28, "work_of_separation_J_per_m2": 3.08, "shortest_distance_across_A": 2.27, "interface_dipole_eV": 0.36}, "standard_errors": {"work_of_separation_J_per_m2": 0.13, "electron_barrier_eV": 0.07, "hole_barrier_eV": 0.07, "interface_dipole_eV": 0.19, "shortest_distance_across_A": 0.01}, "definitions": {"electron_barrier_eV": "The substrate's conduction edge less the Fermi level.", "hole_barrier_eV": "The Fermi level less the substrate's valence edge.", "work_of_separation_J_per_m2": "The energy to part the interface into two relaxed slabs, with the film still strained.", "shortest_distance_across_A": "The shortest distance between an atom of the substrate and one of the film.", "interface_dipole_eV": "How far joining raises the film's levels against the substrate's, from where a common vacuum level puts them.", "standard_errors": "Rough allowances for tied endings, a field in a slab, charge in r²SCAN's bands or a semimetal's gap on the k-mesh. They aren't statistical, and leave out the method's own error."}, "search": ["the learned potential PET-MAD, with D3's dispersion, relaxed 30 placings of 3 pairs of endings, and has a work of separation of 3.37 J/m² for this one", "Mg₂Si ends, before relaxing and in one cell of its face, in Mg₂Si, Mg₂Si at 2.2 Å", "Ta₂Ni ends, before relaxing and in one cell of its face, in Ni, TaNi at 1.3 Å, Ta₂ at 1.8 Å, TaNi at 2.3 Å"], "other_endings": ["in the same DFT with Ta₂Ni ending in TaNi, Ta₂ at 0.6 Å, TaNi at 1.1 Å, TaNi at 2.5 Å, which ranks 0.04 J/m² behind: electron barrier 0.12 eV, hole barrier 0.41 eV, dipole +0.73 eV and work of separation 2.82 J/m², with a bare work function of 4.55 eV for Ta₂Ni and Ni–Si nearest across (its joined cell's furthest atom, of Mg, moved 0.76 Å)", "in the same DFT with Ta₂Ni ending in Ta, Ta₂ at 0.4 Å, TaNi at 0.9 Å, TaNi at 2.3 Å, which ranks 0.33 J/m² behind: electron barrier 0.20 eV, hole barrier 0.34 eV, dipole +0.38 eV and work of separation 2.72 J/m², with a bare work function of 4.27 eV for Ta₂Ni and Ta–Si nearest across (its joined cell's furthest atom, of Mg, moved 1.27 Å; less sure, for a rearranged joined cell)", "another pair of endings ties with the first, in this ranking or in the potential's alone, so its values could have come first"], "bonding": "shortest distance across 2.27 Å (Ni–Si, the film's atom first); contacts within 1.17 times their covalent radii and 0.7 Å of both atoms' shortest: Ni–Si 6.2 per nm² at 2.27–2.39 Å, Ni–Mg 19.5 per nm² at 2.51–3.02 Å, Ta–Si 6.2 per nm² at 2.56–2.98 Å, Ta–Mg 15.9 per nm² at 2.80–3.27 Å", "structure": {"cell_A": [[4.47, 6.322, 0.0], [-13.411, 6.322, 0.0], [0.0, 0.0, 46.08]], "symbols": "Mg Mg Si Mg Mg Si Mg Mg Si Mg Mg Si Mg Mg Si Mg Mg Si Mg Mg Si Mg Mg Si Mg Mg Si Mg Mg Si Mg Mg Si Mg Mg Si Mg Mg Si Mg Mg Si Mg Mg Si Mg Mg Si Mg Mg Si Mg Mg Si Mg Mg Si Mg Mg Si Mg Mg Si Mg Mg Si Mg Mg Si Mg Mg Si Mg Mg Si Mg Mg Si Mg Mg Si Mg Mg Si Mg Mg Si Mg Mg Si Mg Mg Si Mg Mg Si Mg Mg Si Mg Mg Si Mg Mg Si Mg Mg Si Mg Mg Si Mg Mg Si Mg Mg Si Mg Mg Si Ta Ta Ta Ta Ni Ni Ta Ta Ta Ta Ni Ni Ta Ta Ta Ta Ni Ni Ta Ta Ta Ta Ni Ni Ta Ta Ta Ta Ni Ni Ta Ta Ta Ta Ni Ni Ta Ta Ta Ta Ni Ni Ta Ta Ta Ta Ni Ni Ta Ta Ta Ta Ni Ni Ta Ta Ta Ta Ni Ni Ta Ta Ta Ta Ni Ni Ta Ta Ta Ta Ni Ni Ta Ta Ta Ta Ni Ni Ta Ta Ta Ta Ni Ni Ta Ta Ta Ta Ni Ni", "substrate_atoms": 120, "positions_from_the_learned_potential_A": [[-8.94, 10.93, 7.03], [-8.94, 8.03, 7.03], [-6.71, 9.48, 6.91], [-6.7, 7.93, 9.15], [-6.7, 11.04, 9.15], [-8.94, 6.32, 9.13], [-8.94, 11.06, 11.4], [-8.94, 7.9, 11.4], [-6.71, 9.48, 11.4], [-6.71, 7.9, 13.64], [-6.71, 11.06, 13.64], [-8.94, 6.32, 13.64], [-8.94, 11.06, 15.87], [-8.94, 7.9, 15.87], [-6.71, 9.48, 15.87], [-6.71, 7.9, 18.11], [-6.71, 11.06, 18.11], [-8.94, 6.32, 18.11], [-8.94, 11.06, 20.34], [-8.94, 7.9, 20.34], [-6.71, 9.48, 20.34], [-6.69, 7.87, 22.46], [-6.7, 11.12, 22.51], [-8.91, 6.3, 22.57], [-8.92, 11.05, 25.14], [-8.73, 7.86, 24.73], [-6.71, 9.59, 24.58], [-6.59, 9.12, 27.06], [-11.18, 5.79, 26.9], [-8.08, 6.46, 27.07], [-8.94, 4.61, 7.03], [-4.47, 8.03, 7.03], [-2.24, 9.48, 6.91], [-2.23, 7.93, 9.15], [-6.7, 4.72, 9.15], [-4.47, 6.32, 9.13], [-8.94, 4.74, 11.4], [-4.47, 7.9, 11.4], [-2.24, 9.48, 11.4], [-2.24, 7.9, 13.64], [-6.71, 4.74, 13.64], [-4.47, 6.32, 13.64], [-8.94, 4.74, 15.87], [-4.47, 7.9, 15.87], [-6.71, 3.16, 15.87], [-2.24, 7.9, 18.11], [-6.71, 4.74, 18.11], [-4.47, 6.32, 18.11], [-8.94, 4.74, 20.34], [-4.47, 7.9, 20.34], [-6.71, 3.16, 20.34], [-2.31, 7.78, 22.48], [-6.62, 4.64, 22.7], [-4.53, 6.29, 22.55], [-8.9, 4.66, 24.85], [-4.78, 7.67, 24.88], [-2.48, 9.14, 24.69], [-2.5, 7.4, 26.88], [-6.74, 3.96, 26.92], [-5.5, 6.53, 27.69], [-0.0, 4.61, 7.03], [-0.0, 1.7, 7.03], [2.23, 3.16, 6.91], [-11.17, 7.93, 9.15], [2.24, 4.72, 9.15], [-13.41, 6.32, 9.13], [-0.0, 4.74, 11.4], [-0.0, 1.58, 11.4], [2.24, 3.16, 11.4], [-11.18, 7.9, 13.64], [2.24, 4.74, 13.64], [0.0, 0.0, 13.64], [-0.0, 4.74, 15.87], [-0.0, 1.58, 15.87], [2.24, 3.16, 15.87], [-11.18, 7.9, 18.11], [2.24, 4.74, 18.11], [0.0, 0.0, 18.11], [-0.0, 4.74, 20.34], [-0.0, 1.58, 20.34], [2.24, 3.16, 20.34], [-11.17, 7.87, 22.64], [2.29, 4.73, 22.59], [-8.94, 12.62, 22.59], [0.03, 4.75, 24.59], [-0.08, 1.38, 24.87], [-11.18, 9.32, 24.99], [-9.81, 8.63, 27.42], [2.23, 5.01, 26.99], [0.97, 2.2, 27.2], [-4.47, 4.61, 7.03], [-0.0, 8.03, 7.03], [-2.24, 3.16, 6.91], [-2.23, 1.61, 9.15], [-2.23, 4.72, 9.15], [0.0, 6.32, 9.13], [-4.47, 4.74, 11.4], [-0.0, 7.9, 11.4], [-2.24, 3.16, 11.4], [-2.24, 1.58, 13.64], [-2.24, 4.74, 13.64], [-0.0, 6.32, 13.64], [-4.47, 4.74, 15.87], [-0.0, 7.9, 15.87], [-2.24, 3.16, 15.87], [-2.24, 1.58, 18.11], [-2.24, 4.74, 18.11], [-0.0, 6.32, 18.11], [-4.47, 4.74, 20.34], [-0.0, 7.9, 20.34], [-2.24, 3.16, 20.34], [-2.19, 1.58, 22.55], [-2.36, 4.74, 22.63], [0.04, 6.33, 22.5], [-3.85, 4.56, 26.35], [-0.02, 8.22, 24.56], [-2.12, 3.21, 24.77], [-2.24, 1.56, 26.89], [-1.09, 4.29, 27.36], [0.01, 6.51, 26.55], [-8.94, 10.33, 39.17], [-5.66, 11.05, 38.88], [-10.23, 7.68, 38.81], [1.86, 4.09, 38.54], [-12.21, 6.15, 38.48], [-7.46, 10.44, 37.15], [0.74, 2.01, 37.07], [-9.56, 9.0, 36.62], [3.91, 5.58, 36.54], [-10.83, 6.26, 36.21], [1.81, 4.15, 35.99], [-11.27, 8.4, 34.8], [-7.53, 10.52, 34.55], [0.08, 0.65, 34.26], [-8.83, 7.76, 34.14], [-10.16, 10.54, 33.81], [-10.91, 6.33, 33.6], [-6.1, 10.58, 32.39], [-11.32, 8.48, 32.18], [-8.19, 9.16, 31.86], [-8.14, 12.05, 31.76], [-9.48, 6.41, 31.43], [-10.23, 10.62, 31.21], [-9.89, 8.58, 29.99], [-6.15, 10.66, 29.79], [-11.92, 7.08, 29.46], [1.44, 3.67, 29.45], [-8.78, 10.78, 29.11], [-9.54, 6.49, 28.82], [-0.11, 0.18, 27.38], [0.0, 6.12, 39.17], [3.28, 6.83, 38.88], [-1.29, 3.47, 38.81], [-2.61, 6.2, 38.54], [-3.27, 1.93, 38.48], [1.48, 6.23, 37.15], [-3.73, 4.12, 37.07], [-0.62, 4.79, 36.62], [-0.56, 7.68, 36.54], [-1.89, 2.04, 36.21], [-2.66, 6.26, 35.99], [-2.33, 4.18, 34.8], [1.41, 6.31, 34.55], [-4.39, 2.76, 34.26], [0.11, 3.54, 34.14], [-1.22, 6.33, 33.81], [-1.97, 2.12, 33.6], [2.84, 6.37, 32.38], [-2.38, 4.26, 32.18], [0.74, 4.94, 31.87], [0.79, 7.83, 31.75], [-0.55, 2.19, 31.42], [-1.3, 6.4, 31.2], [-1.0, 4.34, 29.95], [2.8, 6.44, 29.76], [-3.07, 2.9, 29.48], [-3.02, 5.85, 29.37], [0.14, 6.45, 29.11], [-0.64, 2.25, 28.77], [-4.71, 2.26, 27.53], [-4.47, 8.23, 39.17], [-1.19, 8.94, 38.88], [-5.76, 5.58, 38.81], [-7.08, 8.31, 38.54], [-7.74, 4.04, 38.48], [-2.99, 8.33, 37.15], [-8.2, 6.23, 37.07], [-5.09, 6.9, 36.62], [-5.03, 9.79, 36.54], [-6.36, 4.15, 36.21], [-7.13, 8.37, 35.99], [-6.8, 6.29, 34.8], [-3.06, 8.42, 34.55], [-8.86, 4.87, 34.26], [-4.36, 5.65, 34.14], [-5.69, 8.43, 33.81], [-6.44, 4.22, 33.6], [-1.63, 8.47, 32.39], [-6.85, 6.37, 32.19], [-3.71, 7.05, 31.85], [-3.67, 9.94, 31.76], [-5.02, 4.29, 31.41], [-5.75, 8.51, 31.2], [-5.43, 6.44, 29.98], [-1.68, 8.59, 29.77], [-7.47, 5.0, 29.5], [-7.5, 7.93, 29.41], [-4.35, 8.61, 29.09], [-5.01, 4.42, 28.66], [-9.1, 4.43, 27.64]], "relaxed_positions_A": [[-8.94, 10.93, 7.03], [-8.94, 8.03, 7.03], [-6.71, 9.48, 6.91], [-6.7, 7.93, 9.15], [-6.7, 11.04, 9.15], [-8.94, 6.32, 9.13], [-8.94, 11.06, 11.4], [-8.94, 7.9, 11.4], [-6.71, 9.48, 11.4], [-6.71, 7.9, 13.64], [-6.71, 11.06, 13.64], [-8.94, 6.32, 13.64], [-8.94, 11.06, 15.87], [-8.94, 7.9, 15.87], [-6.71, 9.48, 15.87], [-6.71, 7.9, 18.11], [-6.71, 11.06, 18.11], [-8.94, 6.32, 18.11], [-8.94, 11.06, 20.34], [-8.94, 7.9, 20.34], [-6.71, 9.48, 20.34], [-6.67, 7.88, 22.46], [-6.69, 11.13, 22.51], [-8.89, 6.31, 22.6], [-8.95, 11.04, 25.1], [-8.71, 7.86, 24.77], [-6.7, 9.63, 24.61], [-6.59, 9.1, 27.09], [-11.2, 5.75, 26.93], [-8.09, 6.45, 27.13], [-8.94, 4.61, 7.03], [-4.47, 8.03, 7.03], [-2.24, 9.48, 6.91], [-2.23, 7.93, 9.15], [-6.7, 4.72, 9.15], [-4.47, 6.32, 9.13], [-8.94, 4.74, 11.4], [-4.47, 7.9, 11.4], [-2.24, 9.48, 11.4], [-2.24, 7.9, 13.64], [-6.71, 4.74, 13.64], [-4.47, 6.32, 13.64], [-8.94, 4.74, 15.87], [-4.47, 7.9, 15.87], [-6.71, 3.16, 15.87], [-2.24, 7.9, 18.11], [-6.71, 4.74, 18.11], [-4.47, 6.32, 18.11], [-8.94, 4.74, 20.34], [-4.47, 7.9, 20.34], [-6.71, 3.16, 20.34], [-2.31, 7.78, 22.49], [-6.62, 4.64, 22.67], [-4.53, 6.29, 22.57], [-8.87, 4.65, 24.88], [-4.78, 7.69, 24.88], [-2.44, 9.14, 24.72], [-2.5, 7.39, 26.92], [-6.75, 3.98, 26.96], [-5.52, 6.54, 27.73], [-0.0, 4.61, 7.03], [-0.0, 1.7, 7.03], [2.23, 3.16, 6.91], [-11.17, 7.93, 9.15], [2.24, 4.72, 9.15], [-13.41, 6.32, 9.13], [0.0, 4.74, 11.4], [0.0, 1.58, 11.4], [2.24, 3.16, 11.4], [-11.18, 7.9, 13.64], [2.24, 4.74, 13.64], [0.0, 0.0, 13.64], [0.0, 4.74, 15.87], [0.0, 1.58, 15.87], [2.24, 3.16, 15.87], [-11.18, 7.9, 18.11], [2.24, 4.74, 18.11], [0.0, 0.0, 18.11], [0.0, 4.74, 20.34], [0.0, 1.58, 20.34], [2.24, 3.16, 20.34], [-11.17, 7.88, 22.65], [2.28, 4.74, 22.58], [-8.94, 12.61, 22.61], [0.04, 4.76, 24.62], [-0.08, 1.42, 24.87], [-11.18, 9.31, 25.05], [-9.81, 8.62, 27.46], [2.23, 5.01, 27.02], [0.94, 2.2, 27.24], [-4.47, 4.61, 7.03], [-0.0, 8.03, 7.03], [-2.24, 3.16, 6.91], [-2.23, 1.61, 9.15], [-2.23, 4.72, 9.15], [0.0, 6.32, 9.13], [-4.47, 4.74, 11.4], [0.0, 7.9, 11.4], [-2.24, 3.16, 11.4], [-2.24, 1.58, 13.64], [-2.24, 4.74, 13.64], [0.0, 6.32, 13.64], [-4.47, 4.74, 15.87], [0.0, 7.9, 15.87], [-2.24, 3.16, 15.87], [-2.24, 1.58, 18.11], [-2.24, 4.74, 18.11], [0.0, 6.32, 18.11], [-4.47, 4.74, 20.34], [0.0, 7.9, 20.34], [-2.24, 3.16, 20.34], [-2.18, 1.59, 22.54], [-2.35, 4.74, 22.62], [0.04, 6.32, 22.5], [-3.9, 4.57, 26.33], [-0.0, 8.17, 24.56], [-2.14, 3.22, 24.79], [-2.23, 1.58, 26.92], [-1.16, 4.3, 27.4], [0.0, 6.51, 26.62], [-8.94, 10.3, 39.25], [-5.67, 11.01, 38.96], [-10.24, 7.65, 38.9], [1.85, 4.06, 38.62], [-12.22, 6.11, 38.57], [-7.46, 10.41, 37.24], [0.73, 1.98, 37.15], [-9.57, 8.97, 36.71], [3.91, 5.54, 36.62], [-10.83, 6.22, 36.3], [1.81, 4.12, 36.07], [-11.27, 8.37, 34.89], [-7.54, 10.49, 34.64], [0.07, 0.62, 34.35], [-8.83, 7.72, 34.23], [-10.17, 10.51, 33.9], [-10.91, 6.3, 33.68], [-6.1, 10.57, 32.46], [-11.35, 8.46, 32.26], [-8.18, 9.15, 31.92], [-8.16, 12.05, 31.8], [-9.49, 6.39, 31.48], [-10.24, 10.61, 31.28], [-9.91, 8.58, 30.05], [-6.18, 10.64, 29.85], [-11.93, 7.09, 29.5], [1.43, 3.68, 29.48], [-8.8, 10.79, 29.14], [-9.58, 6.48, 28.88], [-0.13, 0.16, 27.45], [-0.0, 6.09, 39.25], [3.27, 6.8, 38.96], [-1.3, 3.44, 38.9], [-2.62, 6.17, 38.62], [-3.28, 1.9, 38.57], [1.48, 6.19, 37.24], [-3.74, 4.09, 37.15], [-0.63, 4.76, 36.71], [-0.56, 7.65, 36.62], [-1.89, 2.01, 36.3], [-2.66, 6.23, 36.07], [-2.33, 4.15, 34.89], [1.4, 6.28, 34.64], [-4.4, 2.73, 34.35], [0.11, 3.51, 34.23], [-1.23, 6.29, 33.9], [-1.97, 2.08, 33.68], [2.83, 6.36, 32.46], [-2.4, 4.23, 32.25], [0.73, 4.91, 31.93], [0.78, 7.81, 31.81], [-0.58, 2.16, 31.45], [-1.32, 6.39, 31.29], [-1.0, 4.33, 30.02], [2.77, 6.42, 29.82], [-3.09, 2.9, 29.52], [-2.99, 5.88, 29.46], [0.13, 6.47, 29.17], [-0.68, 2.26, 28.83], [-4.71, 2.31, 27.53], [-4.47, 8.19, 39.25], [-1.2, 8.91, 38.96], [-5.77, 5.55, 38.9], [-7.09, 8.28, 38.62], [-7.75, 4.01, 38.57], [-2.99, 8.3, 37.24], [-8.21, 6.2, 37.15], [-5.1, 6.86, 36.71], [-5.03, 9.76, 36.62], [-6.36, 4.12, 36.3], [-7.14, 8.33, 36.07], [-6.8, 6.26, 34.89], [-3.07, 8.39, 34.64], [-8.87, 4.84, 34.35], [-4.36, 5.62, 34.23], [-5.7, 8.4, 33.9], [-6.44, 4.19, 33.68], [-1.63, 8.46, 32.45], [-6.86, 6.35, 32.24], [-3.73, 7.05, 31.93], [-3.67, 9.94, 31.8], [-5.01, 4.29, 31.45], [-5.76, 8.5, 31.27], [-5.41, 6.45, 30.05], [-1.66, 8.59, 29.81], [-7.44, 5.01, 29.52], [-7.52, 7.93, 29.45], [-4.35, 8.62, 29.11], [-5.0, 4.43, 28.71], [-9.11, 4.42, 27.71]], "largest_force_eV_per_A": 0.026}, "notes_on_the_results": {"warnings": ["The joined cell has rearranged, moving an atom of Si in Mg₂Si by 2.4 Å, and another search could end elsewhere.", "The crystals have begun to react or mix, and the values include that. These atoms have lost at least half of their shortest bonds to their own crystal, and are bonded to the other: 1 Mg of Mg₂Si (from Si to Ni)."]}, "run_times": ["structure search with the learned potential PET-MAD and D3 (210 atoms): 364 s on 16 vCPUs (AMD EPYC).", "r²SCAN+rVV10 potentials and edges of a bulk crystal in our DFT code (3 atoms): 5 s on 16 vCPUs (AMD EPYC).", "HSE06 band edges of a bulk crystal in our DFT code (3 atoms): 7 s on 16 vCPUs (AMD EPYC).", "r²SCAN+rVV10 relaxation of a slab in our DFT code, 7 runs (90 to 210 atoms): 130 to 944 s each on 16 vCPUs (Intel Xeon).", "r²SCAN+rVV10 single point of a slab in our DFT code, 7 runs (90 to 210 atoms): 40 to 712 s each on 16 vCPUs (AMD EPYC, Intel Xeon)."]}